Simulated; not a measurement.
{"material": "P-3m1 GeSb₄Te₇(0001) on R3m MoS₂(0001)", "family": "junctions of semiconductors and insulators", "design": {"substrate": "MoS2 R3m", "film": "GeSb4Te7", "fit": 1}, "method": "Our DFT code. r²SCAN+rVV10 with PAW at 480 eV and a dipole correction, on two stoichiometric slabs that meet at one interface, in vacuum. A metal's slab is about 12 Å thick, and another's about 18 to 22 Å, or less in the densest crystals. The learned potential PET-MAD, with D3, thins the strained film, relaxes each slab's far face, and searches the placings of a few stored endings. It moves a magnetic metal, and some other magnets, only as a whole, and those thin as a usual metal does. For up to three pairs of endings, DFT then relaxes up to 6 Å on each side of the interface, with the rest of the film rigid, and the same atoms of each slab alone. The values are those of the pair with the highest work of separation less the cost of its two cuts, which is the potential's less what the bare slabs gain in DFT. Band edges are the unstrained bulk crystals' in HSE06, plus spin–orbit shifts from r²SCAN in VASP where an element is as heavy as Cu (in a magnet, only with Se, Br, Te or I). They are lined up by the atoms' potentials in each slab's middle, and followed to the interface along any field there. Where a metal's carriers enter r²SCAN's own bands, they are read just behind the relaxed atoms. The crystals were relaxed once beforehand in VASP's r²SCAN+rVV10, and PET-MAD ranked their faces.", "check_against_measurements": {"summary": "The valence offsets were compared with published measurements on 103 pairs, whatever face was measured, and the conduction offsets on 40, many of them derived from measured gaps. They were 0.91 and 0.93 eV off (root mean square). Half of the valence offsets were within 0.38 eV, but 19 missed by over 1 eV, and the worst by 3.9 eV. Sorted afterwards, those with a face that is said to be made neutral by a partly filled plane, or with a warning of a field, did no better than predicting no change, and those with a gap of over 6 eV were about 1.2 eV off. The work and the dipole are unchecked. About a fifth of the library was added after this comparison: most of its magnets, ordered alloys and semimetals, every crystal of over 24 atoms, and those with Pr, Nd or a noble gas.", "properties": {"valence offset": {"bar": "missed, with a mean error in a change of 0.92 eV, against a bar of 0.35 and 1.76 for predicting no change", "least_change_taken_as_resolved": "0.95 eV"}, "conduction offset": {"bar": "missed, with a mean error in a change of 0.70 eV, against a bar of 0.35 and 1.42 for predicting no change", "least_change_taken_as_resolved": "0.95 eV"}}}, "known_limit": "Our DFT code often warns that a k-mesh, which is shifted off Γ, lacks the crystal's symmetry. For 107 bulk crystals with that warning, the HSE06 gaps were within 0.1 eV of VASP's. Its effect on the slabs is untested.", "no_result": "The band edges of bulk GeSb₄Te₇ couldn't be calculated, so no DFT was run on the interface. The electrons did not reach self-consistency.", "run_times": ["structure search with the learned potential PET-MAD and D3 (132 atoms): 115 s on 16 vCPUs (AMD EPYC).", "r²SCAN+rVV10 potentials and edges of a bulk crystal in our DFT code, 2 runs (3 to 12 atoms): 9 to 17 s each on 16 vCPUs (AMD EPYC).", "HSE06 band edges of a bulk crystal in our DFT code, 2 runs (3 to 12 atoms): 17 to 36 s each on 16 vCPUs (AMD EPYC)."]}